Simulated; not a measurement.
{"formula": "Fr2(OH)Cl", "space_group": "P2_1/m", "property": "effective masses", "method": {"name": "r²SCAN+rVV10 without spin–orbit coupling or phonons, as the bare bands' conductivity masses, averaged over each edge's carriers at 300 K", "program": "The DFT code and BoltzTraP2 26.3.1"}, "notes": ["A carrier's mass is the harmonic mean over directions.", "The distance to the next band is the least at one k-point, among the states within 0.1 eV of the edge.", "Spin–orbit coupling on its heavy atoms can change the masses markedly.", "Values are capped at 50 mₑ. A heavier mass is only rough, and the interpolation's noise can make it far too light.", "Coordinates of k are in the reciprocal axes of the conventional cell.", "The remaining notes are on the crystal's structure and ground state.", "Nearly all the compounds of Fr from which the hull is built are copies of like elements' compounds, so a missing competing phase is likelier than usual.", "The gap in r²SCAN+rVV10 is typically 20 to 30% too narrow, by our tests."], "caution": "Some of these results are doubtful; see the notes after them.", "values": {"electron_mass_mₑ": 0.33, "electron_masses_by_direction_mₑ": {"normal to the bc plane": 0.32, "along b": 0.33, "along c": 0.34}, "electron_density_of_states_mass_mₑ": 0.33, "effective_density_of_conduction_states_at_300_K_per_cm3": 4.7e+18, "conduction_bottom_at": "Γ", "distance_to_the_next_conduction_band_eV": 0.93, "hole_mass_mₑ": 4.9, "hole_masses_by_direction_mₑ": {"along b": 2.2, "along c": 6.8, "normal to the bc plane": "over 50"}, "hole_density_of_states_mass_mₑ": 11, "effective_density_of_valence_states_at_300_K_per_cm3": 8.8e+20, "valence_top_at": "zone-boundary point k = (0.5, 0.5, 0)", "distance_to_the_next_valence_band_eV": 0.0}, "structure": {"cell": {"a": 6.946, "b": 4.741, "c": 9.3, "beta": 108.63}, "sites": [["Fr", "2e", 0.2121, 0.25, 0.3946], ["Fr", "2e", 0.2315, 0.25, 0.9564], ["O", "2e", 0.7936, 0.25, 0.8262], ["H", "2e", 0.647, 0.25, 0.7866], ["Cl", "2e", 0.6723, 0.25, 0.3028]], "relaxed_in": "r²SCAN+rVV10", "starting_structure": "a guess, made by putting other elements into another crystal's structure, with its cell estimated from like compounds, by learned potentials and a fit to DFT's volumes"}, "ground_state": {"method": "r²SCAN+rVV10", "program": "dft", "energy_above_hull_meV_per_atom": 22, "magnetic_order": "none"}, "notes_on_the_results": {"notes": ["Holes, whose edge lies at the zone-boundary point k = (0.5, 0.5, 0): 2.23 mₑ along b, 6.77 along c and 74 normal to the bc plane, with a harmonic mean of 4.92. Their density-of-states mass, with all bands and valleys, is 10.8 mₑ. Two bands meet at the edge, to within 5 meV."], "on_the_method": {"known_error": "We have no test on bands as narrow as its holes', whose masses depend strongly on the functional, and whose real carriers often hop as small polarons, while in our tests the electrons' masses of 12 semiconductors were 8% off HSE06's."}}, "run_times": {"this_property": ["r²SCAN+rVV10 single point with band energies, 6 runs (10 atoms, 36 k-points): from 11 s (bands at 63 k-points) to 35 s (bands at 320 k-points) on 16 vCPUs (Intel Xeon), summing to 2.6 min.", "r²SCAN+rVV10 single point with band energies (10 atoms, 36 k-points, bands at 1 k-point): 32 s on 4 vCPUs (Intel Xeon).", "BoltzTraP2, band interpolation and Boltzmann transport (10 atoms, 5 bands, 636 irreducible k-points): 28 s on 4 vCPUs (AMD EPYC).", "Together these used 46 vCPU-minutes."]}}